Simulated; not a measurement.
{"series": "Adsorption of aniline on β-Ga₂O₃(010)", "what_changes": "how the surface is ended", "about": "These values are gathered from the members' own records, and the series may have further members that aren't given here. A pair of members is compared in the methods that have both. The methods disagree on it if two put it in opposite orders, each by more than any stated margin, and it's otherwise too close to tell if one is within that margin. Signs are counted likewise. A percentage is null where the mean size is within the margin. Agreement between methods doesn't show that they're right.", "quantities": [{"quantity": "adsorption energy, in eV", "methods_and_checks": ["Plane-wave PAW DFT, with one adsorbate in a periodic slab's cell. A learned potential proposed the poses, r²SCAN+rVV10 relaxed the best, and the other functionals took its lowest structure, which they relaxed again on metals and left as it was elsewhere, so another form may be lower in them. Each value is for the lowest structure found in which the adsorbate stays whole, counted from the clean slab and the free adsorbate, and is negative for binding. A member that reacted in every start, or in effect in its lowest structure, is missing. Reactions weren't searched for and no barrier was calculated, so a member with no remark on a lower product may be only metastable too. Members can also differ in their cell, as each one's coverage shows, and unlike surfaces in their slab's thickness and in how fully they're ended."], "members": [{"member": "bare β-Ga₂O₃(010)", "note": "0.7 per nm²; N bonded to the surface's Ga at 2.02 Å, hydrogen-bonded; counted from a metastable form of the clean slab", "r²SCAN+rVV10": -2.31, "rev-vdW-DF2": -1.99, "RPBE-D3": -1.8, "HSE06-D3": -2.3, "ωB97M-V": -2.34}, {"member": "fluorinated β-Ga₂O₃(010), with 2.9 terminal F and 8.7 bridging F per nm²", "note": "0.7 per nm²; N bonded to the surface's Ga at 1.97 Å, hydrogen-bonded, with 1 Ga–F bond of the slab opened; counted from a metastable form of the clean slab; its class is unchecked against measurements", "r²SCAN+rVV10": -2.27, "rev-vdW-DF2": -2.02, "RPBE-D3": -1.84, "HSE06-D3": -2.24, "ωB97M-V": -2.28}, {"member": "hydroxylated β-Ga₂O₃(010), with 5.8 terminal OH and 5.8 bridging OH per nm²", "note": "0.7 per nm²; N bonded to the surface's Ga at 2.18 Å, hydrogen-bonded; counted from a metastable form of the clean slab; its class is unchecked against measurements", "r²SCAN+rVV10": -1.23, "rev-vdW-DF2": -1.02, "RPBE-D3": -1.04, "HSE06-D3": -1.2, "ωB97M-V": -1.25}], "agreement": {"margin": 0.05, "all methods": {"on_each_member's_sign": {"agree": 3, "disagree": 0}, "on_each_pair's_order": {"agree": 2, "disagree": 0, "too_close_to_tell": 1}}, "rev-vdW-DF2 against r²SCAN+rVV10": {"on_each_member's_sign": {"agree": 3, "disagree": 0}, "on_each_pair's_order": {"agree": 2, "disagree": 0, "too_close_to_tell": 1}, "mean_difference": 0.26, "mean_absolute_difference_as_percent_of_the_mean_size": 13.4, "mean_absolute_difference_in_changes_between_members_as_percent_of_their_mean_size": 10.2}, "RPBE-D3 against r²SCAN+rVV10": {"on_each_member's_sign": {"agree": 3, "disagree": 0}, "on_each_pair's_order": {"agree": 2, "disagree": 0, "too_close_to_tell": 1}, "mean_difference": 0.377, "mean_absolute_difference_as_percent_of_the_mean_size": 19.4, "mean_absolute_difference_in_changes_between_members_as_percent_of_their_mean_size": 29.6}, "HSE06-D3 against r²SCAN+rVV10": {"on_each_member's_sign": {"agree": 3, "disagree": 0}, "on_each_pair's_order": {"agree": 2, "disagree": 0, "too_close_to_tell": 1}, "mean_difference": 0.0233, "mean_absolute_difference_as_percent_of_the_mean_size": 1.2, "mean_absolute_difference_in_changes_between_members_as_percent_of_their_mean_size": 1.9}, "ωB97M-V against r²SCAN+rVV10": {"on_each_member's_sign": {"agree": 3, "disagree": 0}, "on_each_pair's_order": {"agree": 2, "disagree": 0, "too_close_to_tell": 1}, "mean_difference": -0.02, "mean_absolute_difference_as_percent_of_the_mean_size": 1.0, "mean_absolute_difference_in_changes_between_members_as_percent_of_their_mean_size": 1.9}}}]}